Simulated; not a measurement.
{"material": "Fddd Sc₂Te₃(001) on P6₃/mmc AgAlO₂(10-10)", "family": "junctions of semiconductors and insulators", "design": {"substrate": "AgAlO2", "film": "Sc2Te3", "fit": 1}, "method": "One abrupt interface between two stoichiometric slabs in vacuum, at 0 K, with the film strained to the substrate. Indices are on the axes of each space group's standard setting. Each crystal was relaxed beforehand in r²SCAN+rVV10 in VASP. The learned potential PET-MAD ranked its faces and endings, and with D3 chose the arrangement, and but for magnetic metals and some other magnets set the film's thinning and inner displacements and each slab's far face, which DFT holds as they are. r²SCAN+rVV10 in our DFT code (PAW, 480 eV, dipole correction) relaxed up to 6 Å on each side of the interface, and the same atoms of each slab alone, for up to three pairs of endings. The values are those of the pair with the highest work of separation less the cost of its two cuts, which is the potential's less what the bare slabs gain in DFT. Band edges are those of the unstrained bulk crystals in HSE06, plus any spin–orbit shift from r²SCAN in VASP, lined up by the atoms' potentials in each slab's middle, and followed to the interface along any field there.", "check_against_measurements": {"summary": "The valence offsets were compared with published measurements on 103 pairs, whatever face was measured, and the conduction offsets on 40, many of them derived from measured gaps. They were 0.91 and 0.93 eV off (root mean square). Half of the valence offsets were within 0.38 eV, but 19 missed by over 1 eV, and the worst by 3.9 eV. Sorted afterwards, those with a face that is said to be made neutral by a partly filled plane, or with a warning of a field, did no better than predicting no change, and those with a gap of over 6 eV were about 1.2 eV off. The work and the dipole are unchecked. About a fifth of the library was added after this comparison: most of its magnets, ordered alloys and semimetals, every crystal of over 24 atoms, and those with Pr, Nd or a noble gas.", "properties": {"valence offset": {"bar": "missed, with a mean error in a change of 0.92 eV, against a bar of 0.35 and 1.76 for predicting no change", "least_change_taken_as_resolved": "0.95 eV"}, "conduction offset": {"bar": "missed, with a mean error in a change of 0.70 eV, against a bar of 0.35 and 1.42 for predicting no change", "least_change_taken_as_resolved": "0.95 eV"}}}, "warnings": ["Nothing tests how far the two crystals would react in time, or whether this interface could be grown. Other faces, endings or oxygen contents can give very different values."], "caution": "Some of these results are doubtful; see the notes after them.", "substrate": {"formula": "AgAlO2", "space_group": "P6_3/mmc", "lattice_lengths_A": [2.869, 2.869, 12.224], "face": "(10-10)", "cells_in_the_ending": 1, "outer_planes_before_relaxing": "AgO₂, Al₂ at 0.8 Å, AgO₂ at 1.7 Å, AgO₂ at 2.5 Å", "on_the_relaxed_bare_face": "each element's outermost atom lies at a depth of 0.0 Å for Ag, 0.2 Å for O and 1.0 Å for Al", "hse06_gap_eV": 2.88, "r2scan_rvv10_gap_without_spin_orbit_coupling_eV": 1.92, "spin_orbit_coupling_included": true, "bare_ionisation_energy_eV": 6.54, "bare_electron_affinity_eV": 3.67}, "film": {"formula": "Sc2Te3", "space_group": "Fddd", "lattice_lengths_A": [8.261, 11.688, 24.725], "face": "(001)", "cells_in_the_ending": 1, "outer_planes_before_relaxing": "ScTe₂, Sc₂Te₂ at 2.1 Å", "on_the_relaxed_bare_face": "each element's outermost atom lies at a depth of 0.0 Å for Te and 0.5 Å for Sc", "note": "The lattice lengths are the unstrained crystal's, and the bare levels the strained film's.", "hse06_gap_eV": 0.33, "r2scan_rvv10_gap_without_spin_orbit_coupling_eV": 0.25, "spin_orbit_coupling_included": true, "bare_ionisation_energy_eV": 4.85, "bare_electron_affinity_eV": 4.52}, "fit": "2 cells of Sc₂Te₃(001) on 3 of AgAlO₂(10-10), with [100] along [1-210], in 105.2 Å² and 272 atoms; the film is strained by +4.6% and +4.2% in the plane and −1.8% along its normal", "values": {"valence_offset_eV": 2.44, "conduction_offset_eV": -0.1, "work_of_separation_J_per_m2": 0.86, "shortest_distance_across_A": 1.99, "interface_dipole_eV": 0.75, "alignment": "between types I and II, as the two conduction edges are nearly level"}, "standard_errors": {}, "definitions": {"valence_offset_eV": "The film's valence edge less the substrate's.", "conduction_offset_eV": "The film's conduction edge less the substrate's.", "work_of_separation_J_per_m2": "The energy to part the interface into two relaxed slabs, with the film still strained.", "shortest_distance_across_A": "The shortest distance between an atom of the substrate and one of the film.", "interface_dipole_eV": "How far joining raises the film's levels against the substrate's, from where a common vacuum level puts them."}, "search": ["the learned potential PET-MAD, with D3's dispersion, relaxed 32 placings, and has a work of separation of 0.85 J/m² for this one", "AgAlO₂ ends, before relaxing and in one cell of its face, in AgO₂, Al₂ at 0.8 Å, AgO₂ at 1.7 Å, AgO₂ at 2.5 Å", "Sc₂Te₃ ends, before relaxing and in one cell of its face, in ScTe₂, Sc₂Te₂ at 2.1 Å"], "other_endings": [], "bonding": "shortest distance across 1.99 Å (Sc–O, the film's atom first); contacts within 1.17 times their covalent radii and 0.7 Å of both atoms' shortest: Sc–O 2.9 per nm² at 1.99–2.14 Å, Te–Ag 3.8 per nm² at 2.62–3.12 Å, Sc–Al 1.0 per nm² at 2.82 Å", "structure": {"cell_A": [[8.608, 0.0, 0.0], [0.0, 12.224, 0.0], [0.0, 0.0, 57.6]], "symbols": "Ag O O Al Al Ag O O Ag O O Al Al Ag O O Ag O O Al Al Ag O O Ag O O Al Al Ag O O Ag O O Al Al Ag O O Ag O O Al Al Ag O O Ag O O Al Al Ag O O Ag O O Al Al Ag O O Ag O O Al Al Ag O O Ag O O Al Al Ag O O Ag O O Al Al Ag O O Ag O O Al Al Ag O O Ag O O Al Al Ag O O Ag O O Al Al Ag O O Ag O O Al Al Ag O O Ag O O Al Al Ag O O Ag O O Al Al Ag O O Ag O O Al Al Ag O O Ag O O Al Al Ag O O Ag O O Al Al Ag O O Ag O O Al Al Ag O O Ag O O Al Al Ag O O Ag O O Al Al Ag O O Ag O O Al Al Ag O O Te Te Sc Sc Te Te Sc Sc Te Te Te Te Sc Sc Te Te Sc Sc Te Te Te Te Sc Sc Te Te Sc Sc Te Te Te Te Sc Sc Te Te Sc Sc Te Te Te Te Sc Sc Te Te Sc Sc Te Te Te Te Sc Sc Te Te Sc Sc Te Te Te Te Sc Sc Te Te Sc Sc Te Te Te Te Sc Sc Te Te Sc Sc Te Te", "substrate_atoms": 192, "positions_from_the_learned_potential_A": [[0.0, 3.05, 7.08], [8.61, 0.95, 7.27], [8.61, 5.16, 7.27], [1.43, 0.21, 8.1], [1.43, 5.9, 8.1], [2.87, 9.17, 8.81], [2.87, 11.29, 8.81], [2.87, 7.04, 8.8], [1.43, 3.05, 9.68], [1.43, 0.96, 9.79], [1.43, 5.15, 9.79], [8.61, 12.2, 10.55], [8.61, 6.13, 10.55], [1.44, 9.17, 11.34], [1.43, 11.25, 11.37], [1.43, 7.08, 11.37], [0.0, 3.06, 12.19], [0.0, 0.94, 12.21], [8.61, 5.17, 12.21], [1.43, 0.0, 13.03], [1.43, 6.11, 13.03], [2.87, 9.17, 13.86], [2.87, 11.27, 13.86], [2.87, 7.07, 13.86], [1.43, 3.06, 14.69], [1.43, 0.95, 14.69], [1.43, 5.16, 14.69], [0.0, 0.0, 15.52], [0.0, 6.11, 15.52], [1.43, 9.17, 16.35], [1.43, 11.27, 16.35], [1.43, 7.07, 16.35], [0.0, 3.06, 17.17], [0.0, 0.95, 17.17], [0.0, 5.16, 17.17], [1.43, 0.0, 18.0], [1.43, 6.11, 18.0], [2.87, 9.17, 18.83], [2.87, 11.27, 18.83], [2.87, 7.07, 18.83], [1.43, 3.06, 19.66], [1.43, 0.95, 19.66], [1.43, 5.16, 19.66], [0.0, 0.0, 20.49], [0.0, 6.11, 20.49], [1.44, 9.17, 21.31], [1.43, 11.27, 21.33], [1.44, 7.07, 21.32], [0.0, 3.07, 22.23], [0.0, 0.96, 22.15], [0.01, 5.17, 22.14], [1.42, 0.03, 22.95], [1.44, 6.1, 22.95], [2.88, 9.19, 23.86], [2.87, 11.28, 23.79], [2.87, 7.11, 23.74], [1.45, 3.09, 24.86], [1.42, 0.97, 24.65], [1.45, 5.19, 24.67], [8.59, 12.19, 25.45], [0.02, 6.2, 25.37], [1.38, 9.22, 26.42], [1.52, 11.54, 26.45], [1.39, 7.04, 26.22], [2.87, 3.05, 7.08], [2.87, 0.95, 7.27], [2.87, 5.16, 7.27], [4.3, 0.21, 8.1], [4.3, 5.9, 8.1], [5.74, 9.17, 8.81], [5.74, 11.29, 8.81], [5.74, 7.04, 8.8], [4.3, 3.05, 9.68], [4.3, 0.96, 9.79], [4.3, 5.15, 9.79], [2.87, 12.2, 10.55], [2.87, 6.13, 10.55], [4.3, 9.17, 11.34], [4.3, 11.25, 11.37], [4.3, 7.08, 11.37], [2.87, 3.06, 12.19], [2.87, 0.94, 12.21], [2.87, 5.17, 12.21], [4.3, 0.0, 13.03], [4.3, 6.11, 13.03], [5.74, 9.17, 13.86], [5.74, 11.27, 13.86], [5.74, 7.07, 13.86], [4.3, 3.06, 14.69], [4.3, 0.95, 14.69], [4.3, 5.16, 14.69], [2.87, 0.0, 15.52], [2.87, 6.11, 15.52], [4.3, 9.17, 16.35], [4.3, 11.27, 16.35], [4.3, 7.07, 16.35], [2.87, 3.06, 17.17], [2.87, 0.95, 17.17], [2.87, 5.16, 17.17], [4.3, 0.0, 18.0], [4.3, 6.11, 18.0], [5.74, 9.17, 18.83], [5.74, 11.27, 18.83], [5.74, 7.07, 18.83], [4.3, 3.06, 19.66], [4.3, 0.95, 19.66], [4.3, 5.16, 19.66], [2.87, 0.0, 20.49], [2.87, 6.11, 20.49], [4.3, 9.17, 21.31], [4.3, 11.27, 21.33], [4.3, 7.07, 21.31], [2.87, 3.06, 22.22], [2.87, 0.96, 22.16], [2.87, 5.16, 22.16], [4.31, 0.03, 22.95], [4.3, 6.1, 22.95], [5.72, 9.19, 23.81], [5.72, 11.27, 23.83], [5.76, 7.11, 23.76], [4.3, 3.09, 24.86], [4.32, 0.97, 24.66], [4.29, 5.19, 24.67], [2.87, 0.01, 25.34], [2.87, 6.34, 25.42], [4.41, 9.2, 26.51], [4.21, 11.55, 26.47], [4.36, 7.02, 26.24], [5.74, 3.05, 7.08], [5.74, 0.95, 7.27], [5.74, 5.16, 7.27], [7.17, 0.21, 8.1], [7.17, 5.9, 8.1], [0.0, 9.17, 8.81], [8.61, 11.29, 8.81], [8.61, 7.04, 8.8], [7.17, 3.05, 9.68], [7.17, 0.96, 9.79], [7.17, 5.15, 9.79], [5.74, 12.2, 10.55], [5.74, 6.13, 10.55], [7.17, 9.17, 11.34], [7.17, 11.25, 11.37], [7.17, 7.08, 11.37], [5.74, 3.06, 12.19], [5.74, 0.94, 12.21], [5.74, 5.17, 12.21], [7.17, 0.0, 13.03], [7.17, 6.11, 13.03], [8.61, 9.17, 13.86], [8.61, 11.27, 13.86], [8.61, 7.07, 13.86], [7.17, 3.06, 14.69], [7.17, 0.95, 14.69], [7.17, 5.16, 14.69], [5.74, 0.0, 15.52], [5.74, 6.11, 15.52], [7.17, 9.17, 16.35], [7.17, 11.27, 16.35], [7.17, 7.07, 16.35], [5.74, 3.06, 17.17], [5.74, 0.95, 17.17], [5.74, 5.16, 17.17], [7.17, 0.0, 18.0], [7.17, 6.11, 18.0], [8.61, 9.17, 18.83], [8.61, 11.27, 18.83], [8.61, 7.07, 18.83], [7.17, 3.06, 19.66], [7.17, 0.95, 19.66], [7.17, 5.16, 19.66], [5.74, 0.0, 20.49], [5.74, 6.11, 20.49], [7.17, 9.17, 21.31], [7.17, 11.28, 21.34], [7.17, 7.07, 21.3], [5.74, 3.06, 22.23], [5.74, 0.95, 22.15], [5.73, 5.17, 22.14], [7.17, 0.04, 22.97], [7.18, 6.11, 22.93], [0.02, 9.19, 23.79], [0.01, 11.27, 23.82], [8.59, 7.11, 23.76], [7.18, 3.1, 24.85], [7.17, 1.0, 24.61], [7.18, 5.19, 24.56], [5.75, 12.19, 25.46], [5.73, 6.2, 25.37], [7.2, 9.36, 26.17], [7.18, 11.58, 26.37], [7.17, 6.52, 26.51], [4.96, 5.63, 50.52], [4.93, 0.03, 50.51], [4.94, 2.83, 50.01], [2.79, 12.0, 48.53], [2.73, 2.8, 48.34], [7.16, 2.85, 48.34], [7.09, 12.0, 48.55], [4.94, 2.83, 46.38], [5.0, 12.09, 46.47], [4.89, 5.79, 46.47], [7.05, 2.76, 44.39], [2.83, 2.89, 44.39], [7.1, 11.99, 44.38], [4.94, 2.82, 42.37], [4.92, 5.89, 42.39], [4.98, 11.99, 42.39], [0.64, 2.83, 42.41], [7.1, 11.99, 40.4], [2.74, 2.9, 40.39], [7.14, 2.75, 40.39], [4.98, 11.92, 38.32], [4.9, 5.95, 38.32], [4.95, 8.94, 38.31], [2.79, 5.88, 36.3], [7.13, 2.82, 36.32], [2.76, 2.83, 36.32], [7.09, 5.88, 36.34], [0.64, 2.82, 34.33], [4.99, 5.95, 34.32], [4.9, 11.93, 34.32], [2.73, 2.79, 32.13], [7.18, 2.82, 32.13], [7.1, 5.73, 32.23], [0.66, 2.84, 30.0], [4.93, 12.08, 30.22], [4.94, 5.81, 30.28], [4.96, 2.86, 30.04], [7.1, 6.0, 28.43], [7.09, 3.07, 27.99], [2.83, 2.51, 27.95], [0.66, 11.74, 50.52], [0.62, 6.14, 50.51], [0.64, 8.95, 50.01], [7.1, 5.89, 48.53], [7.03, 8.92, 48.34], [2.86, 8.96, 48.34], [2.79, 5.89, 48.55], [0.64, 8.94, 46.38], [0.69, 5.98, 46.47], [0.59, 11.9, 46.47], [2.74, 8.87, 44.39], [7.14, 9.0, 44.39], [2.79, 5.88, 44.38], [0.64, 8.93, 42.37], [0.61, 12.0, 42.39], [0.67, 5.88, 42.39], [4.94, 8.94, 42.41], [2.79, 5.88, 40.4], [7.05, 9.01, 40.39], [2.84, 8.87, 40.39], [0.68, 5.81, 38.32], [0.59, 12.07, 38.32], [0.64, 2.83, 38.31], [7.09, 11.99, 36.3], [2.83, 8.93, 36.32], [7.07, 8.94, 36.32], [2.79, 11.99, 36.34], [4.94, 8.94, 34.33], [0.68, 12.06, 34.32], [0.59, 5.82, 34.32], [7.1, 8.75, 32.47], [2.78, 9.13, 32.48], [2.78, 12.12, 32.2], [4.94, 9.2, 30.57], [0.65, 5.89, 30.27], [0.7, 12.01, 30.17], [0.64, 9.12, 30.56], [2.85, 11.66, 28.12], [2.81, 8.78, 28.79], [7.07, 8.92, 28.77]], "relaxed_positions_A": [[0.0, 3.05, 7.08], [8.61, 0.95, 7.27], [8.61, 5.16, 7.27], [1.43, 0.21, 8.1], [1.43, 5.9, 8.1], [2.87, 9.17, 8.81], [2.87, 11.29, 8.81], [2.87, 7.04, 8.8], [1.43, 3.05, 9.68], [1.43, 0.96, 9.79], [1.43, 5.15, 9.79], [8.61, 12.2, 10.55], [8.61, 6.13, 10.55], [1.44, 9.17, 11.34], [1.43, 11.25, 11.37], [1.43, 7.08, 11.37], [0.0, 3.06, 12.19], [0.0, 0.94, 12.21], [8.61, 5.17, 12.21], [1.43, 0.0, 13.03], [1.43, 6.11, 13.03], [2.87, 9.17, 13.86], [2.87, 11.27, 13.86], [2.87, 7.07, 13.86], [1.43, 3.06, 14.69], [1.43, 0.95, 14.69], [1.43, 5.16, 14.69], [0.0, 0.0, 15.52], [0.0, 6.11, 15.52], [1.43, 9.17, 16.35], [1.43, 11.27, 16.35], [1.43, 7.07, 16.35], [0.0, 3.06, 17.17], [0.0, 0.95, 17.17], [0.0, 5.16, 17.17], [1.43, 0.0, 18.0], [1.43, 6.11, 18.0], [2.87, 9.17, 18.83], [2.87, 11.27, 18.83], [2.87, 7.07, 18.83], [1.43, 3.06, 19.66], [1.43, 0.95, 19.66], [1.43, 5.16, 19.66], [0.0, 0.0, 20.49], [0.0, 6.11, 20.49], [1.44, 9.17, 21.33], [1.43, 11.27, 21.33], [1.44, 7.07, 21.31], [-0.0, 3.07, 22.24], [0.0, 0.96, 22.14], [0.01, 5.17, 22.14], [1.42, 0.03, 22.95], [1.44, 6.11, 22.95], [2.87, 9.2, 23.9], [2.87, 11.29, 23.8], [2.87, 7.11, 23.74], [1.45, 3.1, 24.85], [1.41, 0.99, 24.64], [1.44, 5.19, 24.66], [8.59, 12.22, 25.45], [0.01, 6.19, 25.37], [1.35, 9.22, 26.47], [1.52, 11.58, 26.45], [1.38, 7.04, 26.2], [2.87, 3.05, 7.08], [2.87, 0.95, 7.27], [2.87, 5.16, 7.27], [4.3, 0.21, 8.1], [4.3, 5.9, 8.1], [5.74, 9.17, 8.81], [5.74, 11.29, 8.81], [5.74, 7.04, 8.8], [4.3, 3.05, 9.68], [4.3, 0.96, 9.79], [4.3, 5.15, 9.79], [2.87, 12.2, 10.55], [2.87, 6.13, 10.55], [4.3, 9.17, 11.34], [4.3, 11.25, 11.37], [4.3, 7.08, 11.37], [2.87, 3.06, 12.19], [2.87, 0.94, 12.21], [2.87, 5.17, 12.21], [4.3, 0.0, 13.03], [4.3, 6.11, 13.03], [5.74, 9.17, 13.86], [5.74, 11.27, 13.86], [5.74, 7.07, 13.86], [4.3, 3.06, 14.69], [4.3, 0.95, 14.69], [4.3, 5.16, 14.69], [2.87, 0.0, 15.52], [2.87, 6.11, 15.52], [4.3, 9.17, 16.35], [4.3, 11.27, 16.35], [4.3, 7.07, 16.35], [2.87, 3.06, 17.17], [2.87, 0.95, 17.17], [2.87, 5.16, 17.17], [4.3, 0.0, 18.0], [4.3, 6.11, 18.0], [5.74, 9.17, 18.83], [5.74, 11.27, 18.83], [5.74, 7.07, 18.83], [4.3, 3.06, 19.66], [4.3, 0.95, 19.66], [4.3, 5.16, 19.66], [2.87, 0.0, 20.49], [2.87, 6.11, 20.49], [4.3, 9.17, 21.33], [4.3, 11.27, 21.33], [4.3, 7.07, 21.31], [2.87, 3.06, 22.23], [2.87, 0.96, 22.15], [2.87, 5.17, 22.15], [4.31, 0.03, 22.95], [4.3, 6.11, 22.95], [5.71, 9.19, 23.83], [5.72, 11.28, 23.83], [5.76, 7.11, 23.76], [4.29, 3.1, 24.85], [4.32, 0.99, 24.64], [4.29, 5.18, 24.65], [2.87, 0.04, 25.34], [2.87, 6.35, 25.42], [4.41, 9.21, 26.52], [4.21, 11.58, 26.46], [4.36, 7.02, 26.22], [5.74, 3.05, 7.08], [5.74, 0.95, 7.27], [5.74, 5.16, 7.27], [7.17, 0.21, 8.1], [7.17, 5.9, 8.1], [0.0, 9.17, 8.81], [8.61, 11.29, 8.81], [8.61, 7.04, 8.8], [7.17, 3.05, 9.68], [7.17, 0.96, 9.79], [7.17, 5.15, 9.79], [5.74, 12.2, 10.55], [5.74, 6.13, 10.55], [7.17, 9.17, 11.34], [7.17, 11.25, 11.37], [7.17, 7.08, 11.37], [5.74, 3.06, 12.19], [5.74, 0.94, 12.21], [5.74, 5.17, 12.21], [7.17, 0.0, 13.03], [7.17, 6.11, 13.03], [8.61, 9.17, 13.86], [8.61, 11.27, 13.86], [8.61, 7.07, 13.86], [7.17, 3.06, 14.69], [7.17, 0.95, 14.69], [7.17, 5.16, 14.69], [5.74, 0.0, 15.52], [5.74, 6.11, 15.52], [7.17, 9.17, 16.35], [7.17, 11.27, 16.35], [7.17, 7.07, 16.35], [5.74, 3.06, 17.17], [5.74, 0.95, 17.17], [5.74, 5.16, 17.17], [7.17, 0.0, 18.0], [7.17, 6.11, 18.0], [8.61, 9.17, 18.83], [8.61, 11.27, 18.83], [8.61, 7.07, 18.83], [7.17, 3.06, 19.66], [7.17, 0.95, 19.66], [7.17, 5.16, 19.66], [5.74, 0.0, 20.49], [5.74, 6.11, 20.49], [7.17, 9.17, 21.33], [7.17, 11.27, 21.34], [7.17, 7.07, 21.3], [5.74, 3.07, 22.24], [5.73, 0.96, 22.14], [5.73, 5.17, 22.14], [7.17, 0.05, 22.97], [7.17, 6.11, 22.92], [0.03, 9.19, 23.82], [0.01, 11.28, 23.83], [8.59, 7.11, 23.76], [7.17, 3.11, 24.86], [7.17, 1.02, 24.58], [7.17, 5.19, 24.53], [5.75, 12.22, 25.46], [5.72, 6.19, 25.37], [7.19, 9.43, 26.17], [7.17, 11.64, 26.37], [7.17, 6.47, 26.52], [4.97, 5.62, 50.53], [4.94, 0.01, 50.53], [4.96, 2.82, 50.02], [2.81, 11.99, 48.55], [2.74, 2.79, 48.36], [7.18, 2.84, 48.36], [7.11, 11.98, 48.57], [4.96, 2.81, 46.39], [5.01, 12.08, 46.49], [4.9, 5.77, 46.48], [7.06, 2.74, 44.4], [2.85, 2.88, 44.4], [7.11, 11.98, 44.39], [4.95, 2.81, 42.38], [4.93, 5.87, 42.4], [4.99, 11.97, 42.4], [0.65, 2.81, 42.43], [7.11, 11.98, 40.41], [2.76, 2.88, 40.4], [7.15, 2.74, 40.41], [5.0, 11.91, 38.34], [4.91, 5.94, 38.34], [4.96, 8.93, 38.32], [2.8, 5.87, 36.31], [7.14, 2.8, 36.33], [2.78, 2.82, 36.33], [7.1, 5.87, 36.35], [0.65, 2.81, 34.34], [5.0, 5.94, 34.34], [4.91, 11.91, 34.33], [2.74, 2.77, 32.11], [7.18, 2.83, 32.12], [7.1, 5.74, 32.26], [0.66, 2.83, 30.02], [4.94, 12.04, 30.21], [4.93, 5.79, 30.28], [4.96, 2.84, 30.04], [7.11, 5.96, 28.43], [7.09, 3.03, 27.98], [2.83, 2.52, 27.93], [0.67, 11.73, 50.53], [0.64, 6.13, 50.53], [0.65, 8.93, 50.02], [7.11, 5.87, 48.55], [7.04, 8.9, 48.36], [2.87, 8.95, 48.36], [2.8, 5.87, 48.57], [0.65, 8.92, 46.39], [0.7, 5.96, 46.49], [0.6, 11.89, 46.48], [2.76, 8.86, 44.4], [7.15, 8.99, 44.4], [2.81, 5.86, 44.39], [0.65, 8.92, 42.38], [0.62, 11.98, 42.4], [0.68, 5.86, 42.4], [4.96, 8.92, 42.43], [2.81, 5.87, 40.41], [7.06, 9.0, 40.4], [2.85, 8.85, 40.41], [0.69, 5.8, 38.34], [0.61, 12.05, 38.34], [0.66, 2.81, 38.32], [7.11, 11.98, 36.31], [2.84, 8.92, 36.33], [7.08, 8.93, 36.33], [2.8, 11.98, 36.35], [4.96, 8.92, 34.34], [0.69, 12.05, 34.34], [0.61, 5.8, 34.33], [7.12, 8.76, 32.46], [2.79, 9.09, 32.48], [2.8, 12.09, 32.23], [4.96, 9.16, 30.55], [0.67, 5.85, 30.27], [0.71, 11.99, 30.18], [0.66, 9.11, 30.56], [2.84, 11.67, 28.1], [2.82, 8.78, 28.77], [7.1, 8.86, 28.73]], "largest_force_eV_per_A": 0.049}, "notes_on_the_results": {"warnings": ["r²SCAN all but closes Sc₂Te₃'s gap, so its edges are less sure.", "The crystals have begun to react or mix, and the values include that. These atoms have lost at least half of their shortest bonds to their own crystal, and are bonded to the other: 1 Ag of AgAlO₂ (from O to Te)."]}, "run_times": ["structure search with the learned potential PET-MAD and D3 (272 atoms): 873 s on 16 vCPUs (AMD EPYC).", "r²SCAN+rVV10 potentials and edges of a bulk crystal in our DFT code, 2 runs (8 to 20 atoms): 3 to 26 s each on 16 vCPUs (AMD EPYC, Intel Xeon).", "HSE06 band edges of a bulk crystal in our DFT code (8 atoms): 8 s on 16 vCPUs (AMD EPYC).", "HSE06 band edges of a bulk crystal in our DFT code (20 atoms): 36 s on 60 vCPUs (AMD EPYC).", "r²SCAN+rVV10 relaxation of a slab in our DFT code, 3 runs (80 to 272 atoms): 65 to 978 s each on 16 vCPUs (AMD EPYC).", "r²SCAN+rVV10 single point of a slab in our DFT code (272 atoms): 436 s on 60 vCPUs (AMD EPYC).", "r²SCAN+rVV10 single point of a slab in our DFT code, 2 runs (80 to 192 atoms): 85 to 166 s each on 16 vCPUs (AMD EPYC)."]}